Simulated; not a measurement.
{"formula": "Fr2LuAgF6", "space_group": "Fm-3m", "property": "orbital make-up of the electronic states", "method": {"name": "r²SCAN, with Löwdin's projections of the states", "program": "our DFT code", "known_error": "In our tests on 61 crystals, our DFT code and VASP agreed within 0.05 eV on a centre and 1 point on a share nine times in ten, but another choice of orbitals often changes a share by 10 to 60% of itself, and typically moves a centre by 0.1 eV, or by 0.3 for an early metal's d and 0.7 for a metal's p."}, "notes": ["Our DFT code projects the states on free atoms' orbitals, made orthogonal by Löwdin's method, and our own script averages over energy, so counts and shares are approximate.", "A shell's centre is the mean energy of the middle 80% of its filled states, over all its element's atoms, and its marks are the means around their 10% and 90% points. Its count includes its share of the bonds, so a formally empty shell has one too.", "What a shell has below the lowest energy that is counted, as in the 2s bands of N, O and F, is left out, so its count can be short.", "Energies are from the valence-band top, and states are counted down to −12 eV. A shell may have gaps between its marks, so its centre is a mean and needn't be a level. Weight in a distant band can pull a mark far out, and the centre too.", "The shares of the highest filled and the lowest empty state are means over any states that are degenerate with them. Those within 0.3 eV can differ, since a flatter band nearby can outweigh that state.", "The d shell of Lu is wide enough to take in part of the neighbours' states, so its weight in the filled states can be too high.", "r²SCAN puts Lu's filled 4f levels too high, so their centre is too shallow.", "These states are calculated without spin–orbit coupling, which would split Lu 4f.", "The remaining notes are on the crystal's structure and ground state.", "Nearly all the compounds of Fr from which the hull is built are copies of like elements' compounds, so a missing competing phase is likelier than usual.", "r²SCAN puts Cu's and Ag's filled d levels too high, so such a compound's gap is typically 1 to 2 eV too narrow, and can close."], "caution": "Some of these results are doubtful; see the notes after them.", "values": {"filled_shells": {"Ag 4d": {"electrons_per_atom": 10.0, "centre_eV": -0.66, "lower_mark_eV": -2.2, "upper_mark_eV": -0.1}, "Lu 5d": {"electrons_per_atom": 1.1, "centre_eV": -4.13, "lower_mark_eV": -5.9, "upper_mark_eV": -3.0}, "Lu 4f": {"electrons_per_atom": 14.0, "centre_eV": -1.8, "lower_mark_eV": -2.7, "upper_mark_eV": -1.6}, "F 2p": {"electrons_per_atom": 5.7, "centre_eV": -3.31, "lower_mark_eV": -4.5, "upper_mark_eV": -2.3}}, "shares_within_0.3_eV_of_the_valence_band_top_percent": {"Ag 4d": 81, "F 2p": 16, "Lu 4f": 1, "Lu 5d": 1, "the rest": 2}, "shares_within_0.3_eV_of_the_conduction_band_bottom_percent": {"F 2p": 3, "the rest": 97}, "shares_of_the_highest_filled_state_percent": {"Ag 4d": 76, "F 2p": 21, "Lu 4f": 2, "the rest": 1}, "shares_of_the_lowest_empty_state_percent": {"F 2p": 2, "the rest": 98}}, "structure": {"cell": {"a": 9.231}, "sites": [["Fr", "8c", 0.25, 0.25, 0.25], ["Ag", "4a", 0, 0, 0], ["Lu", "4b", 0.5, 0.5, 0.5], ["F", "24e", 0.2688, 0, 0]], "relaxed_in": "r²SCAN", "starting_structure": "a guess, made by putting other elements into another crystal's structure, with its cell estimated from like compounds, by learned potentials and a fit to DFT's volumes"}, "ground_state": {"method": "r²SCAN", "program": "our DFT code", "energy_above_hull_meV_per_atom": 0, "magnetic_order": "none"}, "notes_on_the_results": {"notes": ["The rest of the states lies in shells that aren't named, such as most elements' outer s, or in no orbital, as between the atoms. At the conduction-band bottom it is so large that the named shells are a poor description. Most metals' empty p shells aren't projected on, so their neighbours' counts and shares take in part of that weight."]}, "run_times": {"this_property": ["Our DFT code, r²SCAN single point with density of states (10 atoms, 5×5×5 k-mesh, 11×11×11 k-mesh for the density of states): 8 s on 16 vCPUs (Intel Xeon)."]}}